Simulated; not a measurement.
{"formula": "RbGa(NH2)4", "space_group": "P4/n", "property": "band gap", "method": {"name": "HSE06, without phonons or spin–orbit coupling, but for the values that name the coupling", "program": "dft", "known_error": "In our tests on crystals other than halides to which it gave 4 to 6 eV, HSE06 missed 14 measured band gaps by 0.4 eV on average, nearly always too narrow, and 28 edges of absorption by as much, either way."}, "caution": "The crystal's structure or ground state is in some doubt; see the notes after the results.", "structure": {"origin_choice": 2, "cell": {"a": 7.375, "c": 4.807}, "sites": [["Rb", "2c", 0.25, 0.25, 0.3201], ["Ga", "2a", 0.25, 0.75, 0], ["N", "8g", 0.0644, 0.6709, 0.2514], ["H", "8g", 0.0363, 0.4124, 0.817], ["H", "8g", 0.111, 0.8824, 0.5757]], "relaxed_in": "r²SCAN+rVV10", "starting_structure": "a guess, made by putting other elements into another crystal's structure, and relaxing or resizing it with learned potentials"}, "values": {"band_gap_eV": 4.97, "gap_type": "direct", "valence_top_at": "Γ", "conduction_bottom_at": "Γ", "least_direct_gap_eV": 4.97, "band_gap_with_spin_orbit_eV": 4.97}, "ground_state": {"method": "r²SCAN+rVV10", "program": "dft", "energy_above_hull_meV_per_atom": 0, "band_gap_eV": 3.96, "magnetic_order": "none"}, "notes_on_the_results": {"notes": ["The valence bands are as high at Z, to within 0.01 eV.", "Spin–orbit coupling doesn't change the gap in r²SCAN on this structure, and so is taken not to change HSE06's.", "The remaining notes are on the crystal's structure and ground state.", "The crystal's relaxation moved far from the starting structure."]}, "run_times": {"this_property": ["HSE06 single point with band energies (28 atoms, 36 k-points, bands at 5 k-points): 16 s on 16 vCPUs (AMD EPYC).", "r²SCAN single point (28 atoms, 45 k-points): 6 s on 4 vCPUs (AMD EPYC).", "r²SCAN single point (28 atoms, 144 k-points): 4 s on 16 vCPUs (AMD EPYC).", "r²SCAN single point with band energies (28 atoms, 45 k-points, bands at 37 k-points): 5 s on 16 vCPUs (AMD EPYC).", "r²SCAN single point with band energies (28 atoms, 45 k-points, bands at 16 k-points): 9 s on 4 vCPUs (Intel Xeon).", "r²SCAN+SOC single point with band energies (28 atoms, 45 k-points, with a search for the band edges over many further k-points): 7 s on 16 vCPUs (AMD EPYC).", "Together these used 9.5 vCPU-minutes.", "Of these, the runs added for a study of the band edges with spin–orbit coupling (methods run: r²SCAN, r²SCAN+SOC) used 5.3 vCPU-minutes.", "A calculation may also rest on runs that weren't added for it."]}}